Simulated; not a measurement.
{"formula": "CaP2", "space_group": "P2_1/c", "property": "effective masses", "method": {"name": "r²SCAN without spin–orbit coupling or phonons, as the bare bands' conductivity masses, averaged over each edge's carriers at 300 K", "program": "The DFT code and BoltzTraP2 26.3.1", "known_error": "In our tests against HSE06 with spin–orbit coupling, r²SCAN's mean masses were 8% off for the electrons of 12 semiconductors and 13% off for the holes of nine, which were mostly too light."}, "notes": ["A carrier's mass is the harmonic mean over directions.", "The distance to the next band is the least at one k-point, among the states within 0.1 eV of the edge.", "Coordinates of k are in the reciprocal axes of the conventional cell."], "caution": "The crystal's structure or ground state is in some doubt; see the notes after the results.", "structure": {"cell": {"a": 5.895, "b": 11.537, "c": 7.35, "beta": 127.43}, "sites": [["Ca", "2a", 0, 0, 0], ["Ca", "4e", 0.3135, 0.1687, 0.6988], ["P", "4e", 0.1413, 0.6832, 0.3182], ["P", "4e", 0.2575, 0.6336, 0.9072], ["P", "4e", 0.4306, 0.5973, 0.2666]], "relaxed_in": "r²SCAN", "starting_structure": "a guess, made by putting other elements into another crystal's structure, and relaxing or resizing it with learned potentials"}, "values": {"electron_mass_mₑ": 0.8, "electron_masses_by_direction_mₑ": {"at 10° from c": 0.52, "at 10° from the normal to the bc plane": 1.0, "along b": 1.1}, "electron_density_of_states_mass_mₑ": 1.5, "effective_density_of_conduction_states_at_300_K_per_cm3": 4.6e+19, "conduction_bottom_at": "Γ", "distance_to_the_next_conduction_band_eV": 0.0, "hole_mass_mₑ": 0.74, "hole_masses_by_direction_mₑ": {"normal to the ab plane": 0.42, "along b": 0.8, "along a": 2.6}, "hole_density_of_states_mass_mₑ": 0.96, "effective_density_of_valence_states_at_300_K_per_cm3": 2.3e+19, "valence_top_at": "zone-boundary point k = (0.5, 0, 0)", "distance_to_the_next_valence_band_eV": 0.22}, "ground_state": {"method": "r²SCAN", "program": "dft", "energy_above_hull_meV_per_atom": 45, "magnetic_order": "none"}, "notes_on_the_results": {"notes": ["The remaining notes are on the crystal's structure and ground state.", "Learned potentials relaxed some other structures of this formula and put them higher, and DFT didn't calculate them, so one may still be lower.", "At its size, the gap in r²SCAN is typically 20 to 40% too narrow, by our tests, and can be under half the real one."]}, "run_times": {"this_property": ["r²SCAN single point with band energies, 6 runs (18 atoms, 24 k-points): from 11 s (bands at 52 k-points) to 26 s (bands at 320 k-points) on 16 vCPUs (AMD EPYC), summing to 2.1 min.", "BoltzTraP2, band interpolation and Boltzmann transport (18 atoms, 6 bands, 822 irreducible k-points): 27 s on 4 vCPUs (Intel Xeon).", "Together these used 35 vCPU-minutes."]}}